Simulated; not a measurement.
{"film": "amorphous InGaZnO₄ (cooled at 3 K/ps)", "defect": "an added N₂ molecule", "series": "N₂ molecules in amorphous InGaZnO₄ (cooled at 3 K/ps), from site to site", "method": "Plane-wave PAW DFT in our DFT code, at the one k-point (¼, ¼, ¼) and at the film's own fixed lattice. r²SCAN found the structures, with the middle of a smooth cutoff at 330 eV in the searches and then at 540 eV. HSE06, DD-PBE0 and HISS are single points at those structures, at 510 eV. DD-PBE0 has 1/ε∞ = 0.275 of exact exchange, by the film's calculated ε∞, and HISS is a double range-separated hybrid. An even number of electrons was relaxed without spin, and then tested for a lower magnetic state in r²SCAN, but not in the hybrids. \"HSE06, relaxed\" is no single point, but has each structure converged again in HSE06. At each charge DFT relaxed starting structures about the site. Where a first round of those gave a form of the wanted sort, with an even number of electrons, a learned potential proposed more. The lowest form of that sort was taken, which needn't be the lowest in the cell. Where hops were searched, it then settled, step by step, into any lower minimum that it reaches with its charge kept, either over less than 0.2 eV or, if that minimum is no hop away, by a way no higher than its lowest hop. The film wasn't annealed about it. Only whole, neutral N₂ was searched. The first starts lay within about 3.5 Å of the chosen O, and were followed wherever they relaxed to. No dispersion correction was added, which would lower a molecule's energy in the film. Its turning and rattling are treated as harmonic vibrations, which is crude in a wide void. A formation energy counts from the free molecule at rest. The edges are from a 2×2×2 mesh through Γ. Electrons that spread over more than a quarter of the atoms are the band's, and give no value. Atoms' charges and spins, lengths and harmonic wavenumbers are r²SCAN's, the last with all but the defect's own atoms held. A free energy adds the ideal gases, those atoms' modes and an O₂'s spin states, less the chosen O's three modes for each O of the film that those atoms include or replace, and no other change in the film's vibrations or edges. To see whether the glass itself had relaxed, each of r²SCAN's forms was undone and relaxed, which can miss a gain. A form one hop away wasn't, and may include one. It's the end of a hop that was recorded, and others may end lower. In, Ga and Zn count as bonded to O, F or N within 2.65, 2.35 and 2.5 Å, and to Cl within 0.35 more. Two anions are bonded within 2.1 Å, or 2.3 with Cl. A metal's count of O leaves out an added O₂. Its bond to O is broken or made if it passes that length by 0.15 Å on both sides. Coordinates are in Å from the middle of the defect's anions, or from the O that has most of a lone hole, as are a form's distances to the chosen site and to other forms. The film's change leaves out any atom that is added or taken out, with its bonds.", "film's_making": "The film is modelled by 8 cubic, periodic and stoichiometric cells of 168 atoms, with no surface and no hydrogen of their own. A learned potential cooled each from a melt, at 3 K/ps from 1,900 to 700 K, at no pressure. r²SCAN relaxed the cells to zero pressure, though a cube keeps a shear stress of about 1 GPa, and aged them: it put a vacancy (neutral, and +2) or a proton at each O, or a hydride beside each metal atom, relaxed, undid that and relaxed again, and kept any form that was over 0.04 eV lower with no O–O or metal–metal bond. A wider search can still find lower ones. A sputtered or ALD film isn't made so, and its structure may differ.", "known_errors": "At 30 sites of ten such defects in three compositions, r²SCAN's search was repeated with up to twice the starts and other random shakes. Of their 55 forms, 51 kept their energy within 0.05 eV. The other four differed by 0.3 to 0.5 eV (20 to 35% of r²SCAN's mean gap), two each way, so a search can miss a lower form. In cells four times as large, relaxed again in r²SCAN at the lower cutoff and with no new search, 55 formation energies moved by 0.13 eV, and 39 levels by 0.12 (root mean squares; both about 9% of that gap). Those of charged added O, of two holes and of two trapped electrons moved by up to 0.5. At the same structures, 16 r²SCAN levels differed in VASP by 0.04 eV, and 47 formation energies by 0.08 (root mean squares; 3 and 6% of that gap).", "lab_check": "No energy or level of this defect in an amorphous film was compared with a measurement, so those and their trends with composition are unchecked.", "cell": {"atoms": "In24 Ga24 Zn24 O96", "side_Å": 12.8, "film's_density_g/cm³": 5.88}, "site": "cell 8, site 78, an O that was chosen beside its cell's widest void", "cell's_gap_eV": {"r²SCAN": 1.43, "HSE06": 2.55, "DD-PBE0": 3.5, "HISS": 3.5, "HSE06, relaxed": 2.6}, "charges": [{"charge": "0", "starting_structures": "27", "it_is": "an N₂ molecule", "bonds": ["N–N at 1.096 Å"], "its_anions": [{"atom": "N", "its_metals_(and_how_many_O_each_has)": "Zn at 2.18 Å (5 O)", "Bader_charge_e": -0.07}, {"atom": "N", "its_metals_(and_how_many_O_each_has)": "In at 2.42 Å (5 O)", "Bader_charge_e": -0.05}], "from_the_chosen_site_Å": 2.69, "film's_change": {"furthest_move": "O by 0.47 Å"}, "atoms_within_3.5_Å_xyz": "N 0.17 -0.52 0.06; N -0.17 0.52 -0.06; O -2.15 0.36 -1.36; Zn 1.22 -1.76 1.52; O 2.15 1.54 -0.49; O -0.67 -1.31 2.42; O 2.05 -1.10 -1.68; In 0.36 2.65 -1.07; Ga -2.08 -1.45 -1.42; O 1.75 -0.02 2.34; O -1.50 -2.68 -0.15; O -1.28 1.71 2.23; Ga 3.20 -0.06 -0.54; O -0.98 -1.48 -2.92; Ga -2.13 -2.23 1.58; O -3.14 -0.62 1.35", "its_own_atoms'_wavenumbers_cm⁻¹": [2347, 331, 298, 262, 240, 149], "formation_energy_eV": {"r²SCAN": 1.14, "HSE06": 1.55, "DD-PBE0": 1.51, "HISS": 1.38, "HSE06, relaxed": 1.56}, "to_add_for_a_free_energy_eV": {"against": "1 bar of N₂", "100 °C": 0.65}}], "note_on_the_runs": "A run of rough relaxations has up to four, with the time of all and the steps of the longest.", "run_times": ["rough r²SCAN relaxations of a search, in our DFT code, 8 runs (168 to 170 atoms): 211 to 2,358 s each on 4 vCPUs (AMD EPYC, Intel Xeon).", "relaxations with a learned potential, and not DFT (170 atoms): 6 s on one shared H100.", "r²SCAN relaxation and single point, in our DFT code, 2 runs (168 to 170 atoms): 213 to 353 s each on 8 vCPUs (AMD EPYC).", "single points in HSE06, DD-PBE0, HISS, with the search for lower states, in our DFT code (170 atoms): 42 s on one H100.", "HSE06 relaxation and single point, in our DFT code (170 atoms): 27 s on one H100.", "r²SCAN force constants by finite differences, in our DFT code, 2 runs (168 to 170 atoms): 176 to 997 s each on 8 vCPUs (AMD EPYC, Intel Xeon).", "the molecule N₂ in each method, with its modes, in our DFT code (2 atoms): 189 s on 8 vCPUs (AMD EPYC).", "rough r²SCAN relaxations of a search, in our DFT code (168 atoms): 69 s on 8 vCPUs (AMD EPYC).", "single points in HSE06, DD-PBE0, HISS, with the search for lower states, in our DFT code (168 atoms): 41 s on one H200.", "HSE06 relaxation and single point, in our DFT code (168 atoms): 24 s on one H200.", "single points in r²SCAN, HSE06, DD-PBE0, HISS, with the search for lower states, in our DFT code (168 atoms): 112 s on one H200.", "single points in HSE06, with the search for lower states, in our DFT code (168 atoms): 37 s on one H200."]}